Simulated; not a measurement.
{"series": "The slip by 1/3[-1 2 -1 0] on (1 0 -1 0) in wurtzite CdS, by biaxial strain", "what_changes": "the biaxial strain", "about": "These values are gathered from the members' own records, and the series may have further members that aren't given here. A pair of members is compared in the methods that have both. The methods disagree on it if two put it in opposite orders, each by more than any stated margin, and it's otherwise too close to tell if one is within that margin. Signs are counted likewise. A percentage is null where the mean size is within the margin. Agreement between methods doesn't show that they're right.", "quantities": [{"quantity": "the highest energy on the straight path, in mJ/m²", "methods_and_checks": [{"for": ["−2% of biaxial strain", "+2% of biaxial strain"], "about": "r²SCAN relaxed a member in the DFT code, with plane waves and PAW, and any other functional is a single point on that structure, scaled to its own volume but for HSE06 and TASK. The strain lies in the fault's plane, and the crystal is free along the normal. The energy of slip hasn't been checked against measurements. The effect of strain or of carriers hasn't been checked against measurements."}, {"for": ["none"], "about": "r²SCAN relaxed a member in the DFT code, with plane waves and PAW, and any other functional is a single point on that structure, scaled to its own volume but for HSE06 and TASK. The energy of slip hasn't been checked against measurements."}], "members": [{"member": "−2% of biaxial strain", "r2SCAN": 470.0, "HSE06": 528.0, "PBEsol": 467.0, "LDA": 480.0}, {"member": "none", "r2SCAN": 566.0, "HSE06": 612.0, "PBEsol": 561.0, "LDA": 585.0}, {"member": "+2% of biaxial strain", "r2SCAN": 644.0, "HSE06": 676.0, "PBEsol": 637.0, "LDA": 671.0}], "agreement": {"margin": 5.0, "all methods": {"on_each_member's_sign": {"agree": 3, "disagree": 0}, "on_each_pair's_order": {"agree": 3, "disagree": 0}}, "HSE06 against r2SCAN": {"on_each_member's_sign": {"agree": 3, "disagree": 0}, "on_each_pair's_order": {"agree": 3, "disagree": 0}, "mean_difference": 45.3, "mean_absolute_difference_as_percent_of_the_mean_size": 8.1, "mean_absolute_difference_in_changes_between_members_as_percent_of_their_mean_size": 14.9}, "PBEsol against r2SCAN": {"on_each_member's_sign": {"agree": 3, "disagree": 0}, "on_each_pair's_order": {"agree": 3, "disagree": 0}, "mean_difference": -5.0, "mean_absolute_difference_as_percent_of_the_mean_size": 0.9, "mean_absolute_difference_in_changes_between_members_as_percent_of_their_mean_size": 2.3}, "LDA against r2SCAN": {"on_each_member's_sign": {"agree": 3, "disagree": 0}, "on_each_pair's_order": {"agree": 3, "disagree": 0}, "mean_difference": 18.7, "mean_absolute_difference_as_percent_of_the_mean_size": 3.3, "mean_absolute_difference_in_changes_between_members_as_percent_of_their_mean_size": 9.8}}}, {"quantity": "the highest energy on the path that relaxes sideways, in mJ/m²", "methods_and_checks": [{"for": ["none"], "about": "r²SCAN relaxed a member in the DFT code, with plane waves and PAW, and any other functional is a single point on that structure, scaled to its own volume but for HSE06 and TASK. The energy of slip hasn't been checked against measurements."}, {"for": ["+2% of biaxial strain"], "about": "r²SCAN relaxed a member in the DFT code, with plane waves and PAW, and any other functional is a single point on that structure, scaled to its own volume but for HSE06 and TASK. The strain lies in the fault's plane, and the crystal is free along the normal. The energy of slip hasn't been checked against measurements. The effect of strain or of carriers hasn't been checked against measurements."}], "members": [{"member": "none", "r2SCAN": 552.0, "HSE06": 588.0, "PBEsol": 548.0, "LDA": 577.0}, {"member": "+2% of biaxial strain", "r2SCAN": 610.0, "HSE06": 619.0, "PBEsol": 606.0, "LDA": 656.0}], "agreement": {"margin": 5.0, "all methods": {"on_each_member's_sign": {"agree": 2, "disagree": 0}, "on_each_pair's_order": {"agree": 1, "disagree": 0}}, "HSE06 against r2SCAN": {"on_each_member's_sign": {"agree": 2, "disagree": 0}, "on_each_pair's_order": {"agree": 1, "disagree": 0}, "mean_difference": 22.5, "mean_absolute_difference_as_percent_of_the_mean_size": 3.9, "mean_absolute_difference_in_changes_between_members_as_percent_of_their_mean_size": 46.6}, "PBEsol against r2SCAN": {"on_each_member's_sign": {"agree": 2, "disagree": 0}, "on_each_pair's_order": {"agree": 1, "disagree": 0}, "mean_difference": -4.0, "mean_absolute_difference_as_percent_of_the_mean_size": 0.7, "mean_absolute_difference_in_changes_between_members_as_percent_of_their_mean_size": 0.0}, "LDA against r2SCAN": {"on_each_member's_sign": {"agree": 2, "disagree": 0}, "on_each_pair's_order": {"agree": 1, "disagree": 0}, "mean_difference": 35.5, "mean_absolute_difference_as_percent_of_the_mean_size": 6.1, "mean_absolute_difference_in_changes_between_members_as_percent_of_their_mean_size": 36.2}}}]}